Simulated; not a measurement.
{"film": "amorphous In–Ga oxide (In:Ga = 3:1)", "defect": "one H in an oxygen vacancy", "series": "Single H atoms in oxygen vacancies in amorphous In–Ga oxide (In:Ga = 3:1), from site to site", "method": "Plane-wave PAW DFT in our DFT code, at the one k-point (¼, ¼, ¼) and at the film's own fixed lattice. r²SCAN found the structures, with the middle of a smooth cutoff at 330 eV in the searches and then at 540 eV. HSE06, DD-PBE0 and HISS are single points at those structures, at 510 eV. DD-PBE0 has 1/ε∞ = 0.255 of exact exchange, by the film's calculated ε∞, and HISS is a double range-separated hybrid. An even number of electrons was relaxed without spin, and then tested for a lower magnetic state in r²SCAN, but in the hybrids only at saddles with a narrow gap. \"HSE06, relaxed\" is no single point, but has each structure converged again in HSE06. At each charge DFT relaxed starting structures about the site, and for a full shell that stayed there a learned potential proposed more. The lowest form at the site was taken, which needn't be the lowest in the cell. Where hops were searched, it then settled, step by step, into any lower minimum that it reaches with its electrons kept, either over less than 0.2 eV or, if that minimum is no hop away, by a way no higher than its lowest hop. Values are for the settled form unless they say otherwise. Only forms with the H on metal were searched, and a hydroxyl beside trapped electrons may lie lower. Further electrons count as the defect's if a metal within 4.2 Å of the H has a good share of them, so their trap may be a new bond beside it. Some starts at −1 moved metals or an O by 1 to 3 Å to make room for one, and how fast such a form arises is unknown. The learned potential followed up only the first round of those starts, and only where that gave a new or lower form. A hop moves an O or H by over 1.5 Å to another site, or changes what an H is bonded to. It keeps any trapped electrons at every minimum and saddle on its way, and in r²SCAN has a barrier back of at least 0.15 eV. Its barrier is r²SCAN's highest saddle over the start, with no zero-point energy or correction for images. Where it has several, those within 0.1 eV of that one were tested too, and some lower ones, as where its prefactor is large. Its rate adds the waiting time over any of them that lengthens the wait by a quarter or more in some method. An untested one may still be the slowest. A rate is along that one way, and counts no time in any minimum but the start. A hop's end may fall further. A single hop may be undone, so these aren't the activation energies of diffusion. Climbing-image nudged elastic bands (NEBs) ran towards the likeliest neighbouring minima. A saddle was sought at each hump, and any that converged was relaxed down both sides, until saddles, or NEBs with no hump, joined the two ends, or a few rounds had run. The lowest hops found are given, with each sort of end in turn. Rates are from harmonic transition-state theory with quantum modes and no thermal expansion, times Skodje and Truhlar's tunnelling factor for a parabolic barrier. A prefactor is one saddle's rate divided by exp(−barrier/kT), so it includes the zero-point energy, which the barrier leaves out. Every method's rate has r²SCAN's prefactor, in which any other mode within 15 cm⁻¹ of zero counts as 15. The modes are the whole cell's, at the lower cutoff. Structures and charges are r²SCAN's. In, Ga and Zn count as bonded to O within 2.65, 2.35 and 2.5 Å, and to H within 2.45, 2.2 and 2.25. A bond to O is broken or made if it passes that by 0.15 Å on both sides. Coordinates are in Å from the O, the vacant site, the H or the middle of two H.", "film's_making": "The film is modelled by 8 cubic, periodic and stoichiometric cells of 180 atoms, with no surface and no hydrogen of their own. A learned potential cooled each from a melt, at 10 K/ps from 1,900 to 700 K, at no pressure. r²SCAN relaxed the cells to zero pressure, though a cube keeps a shear stress of about 1 GPa, and aged them: it put a vacancy (neutral, and +2) or a proton at each O, or a hydride beside each metal atom, relaxed, undid that and relaxed again, and kept any form that was over 0.04 eV lower with no O–O or metal–metal bond. A wider search can still find lower ones. A sputtered or ALD film isn't made so, and its structure may differ.", "known_errors": "At 34 sites r²SCAN's search was repeated with twice the effort and another seed. Of their 50 lowest barriers, 37 stayed within 0.05 eV. The rest moved by a median of 24%, and three several-fold, mostly as the defect began in another form. At the full cutoff and with opposite finite differences, 12 hops' r²SCAN prefactors moved by 0.08 of a decade (root mean square; 20%), but the harmonic approximation itself wasn't tested. Converged again in cells eight times as large, in r²SCAN at the lower cutoff, 61 barriers moved by 0.10 eV (root mean square; 12% of their mean), and most where the defect rearranges the film widely. Nine more had saddles whose filled level lay over r²SCAN's conduction edge or within 0.3 eV of it, and at least four of those ionised. Even with their electrons kept at the defect, the nine fell by 25% on average (17% in HSE06 at those structures), and two by over 75%. At the same structures, 31 r²SCAN barriers differed in VASP by 0.05 eV (root mean square; 6%). Against the RPA at the same structures, 36 barriers of defects with H were on average 12% lower in r²SCAN, and 7 to 8% in HSE06 and DD-PBE0, while HISS's scattered by 12%. For 24 of bare vacancies, the root mean square difference was 5% in HSE06 and DD-PBE0, 10% in r²SCAN and 14% in HISS.", "lab_check": "We found no measured barrier or rate that is known to be this defect's, so these values are unchecked. Models of films' anneals and transistors' drift that were built on like calculations have missed their tests against measurements.", "cell": {"atoms": "In54 Ga18 O108", "side_Å": 13.26, "film's_density_g/cm³": 6.51}, "site": "cell 7, site 149 (In2Ga2), an O that was chosen at random, apart from its cell's others", "charges": [{"charge": "+1", "start": {"vacant_O_site_in_the_perfect_film": {"its_metals_(and_how_many_O_each_has)": "Ga at 1.84 Å (4 O), Ga at 1.98 Å (5 O), In at 2.24 Å (6 O), In at 2.43 Å (6 O)", "Bader_charge_e": -1.31, "electron's_potential_energy_over_the_mean_at_O_eV": -0.29}, "hydrogen_is": "H on metal", "hydrogen": [{"nearest_O_Å": 2.521, "its_metals": "Ga at 1.56 Å (3 O), In at 2.33 Å (5 O)", "Bader_charge_e": -0.43}]}, "search": "50 relaxations at neighbouring places, 21 NEBs and 32 saddles", "ionising": "It can give electrons to the conduction band, as it becomes a hydroxyl. In r²SCAN the lowest such way found has its top 1.31 eV over the start. That is only an upper bound, and has no rate, since the band lies well over its true edge at this k-point.", "hops": [{"hop": "from H on metal to a hydroxyl", "saddles_on_the_way": 3, "H_moves_Å": [1.56], "film's_change": {"furthest_move": "In by 1.33 Å", "move_over_0.5_Å": "3 In, 1 Ga and 1 O", "bonds_broken": "4 In–O and 1 Ga–O", "bonds_made": "3 In–O and 1 Ga–O"}, "saddle": {"its_unstable_mode_moves_most": "H", "hydrogen": [{"nearest_O_Å": 1.314, "next_O_Å": 2.66, "between_those_O_Å": 2.84, "nearest_O's_metals": "Ga at 1.90 Å (4 O), Ga at 1.93 Å (4 O)", "its_metals": "Ga at 1.77 Å (3 O)", "Bader_charge_e": 0.08}], "atoms_within_3.5_Å_of_the_moving_H_xyz": "H 0.00 0.00 0.00; O 1.28 0.02 0.31; Ga -1.51 -0.80 -0.44; Ga 1.84 0.56 -1.45; In -0.56 2.25 1.02; Ga 1.30 -0.11 2.21; O -0.33 0.78 2.52; O -0.77 -2.11 -1.56; O 0.43 1.09 -2.56; O -1.92 -1.81 1.15; In 1.08 -2.85 -0.92; O 2.13 -1.21 -2.06; O -2.72 1.37 1.13; O -1.09 3.09 -0.78; O 1.47 2.91 0.91; In -2.37 -0.21 2.54; In -1.63 1.93 -2.41", "imaginary_wavenumber_cm⁻¹": 1233}, "end": {"hydrogen_is": "a hydroxyl", "hydrogen": [{"nearest_O_Å": 1.003, "next_O_Å": 2.6, "between_those_O_Å": 2.87, "nearest_O's_metals": "Ga at 1.97 Å (4 O), Ga at 2.02 Å (4 O)", "Bader_charge_e": 0.47}], "trapped_electrons": {"of_the_highest_filled_level": "Ga with 3 O has 23% (and gains 0.80 e)"}}, "end_over_the_start_eV": {"r²SCAN": 1.0, "HSE06": 0.93, "DD-PBE0": 0.97, "HISS": 1.22}, "barrier_eV": {"r²SCAN": 1.27, "HSE06": 1.24, "DD-PBE0": 1.25, "HISS": 1.43}, "barrier's_range_across_methods": {"eV": 0.19, "percent_of_their_mean": 15}, "zero-point_change_eV": -0.06, "rates": {"100 °C": {"prefactor_THz": 750.0, "log10_of_the_rate_per_second": {"r²SCAN": -2.3, "HSE06": -1.8, "DD-PBE0": -2.1, "HISS": -4.5}, "range_in_decades": 2.6, "H's_rate_over_D's": 3.5}, "250 °C": {"prefactor_THz": 300.0, "log10_of_the_rate_per_second": {"r²SCAN": 2.2, "HSE06": 2.5, "DD-PBE0": 2.4, "HISS": 0.7}, "range_in_decades": 1.9, "H's_rate_over_D's": 2.2}, "400 °C": {"prefactor_THz": 200.0, "log10_of_the_rate_per_second": {"r²SCAN": 4.8, "HSE06": 5.0, "DD-PBE0": 4.9, "HISS": 3.6}, "range_in_decades": 1.5, "H's_rate_over_D's": 1.9}}, "notes": ["At the end, in r²SCAN, the highest filled level lies over the conduction edge or within 0.3 eV of it, so in a larger cell the band may take its electrons."]}, {"hop": "from H on metal to a hydroxyl", "saddles_on_the_way": 1, "H_moves_Å": [2.6], "film's_change": {"furthest_move": "Ga by 0.35 Å"}, "saddle": {"its_unstable_mode_moves_most": "H", "hydrogen": [{"nearest_O_Å": 1.44, "next_O_Å": 2.22, "between_those_O_Å": 3.01, "nearest_O's_metals": "Ga at 1.86 Å (4 O), Ga at 2.17 Å (3 O), In at 2.31 Å (6 O)", "its_metals": "Ga at 1.62 Å (3 O)", "Bader_charge_e": 0.02}], "atoms_within_3.5_Å_of_the_moving_H_xyz": "H 0.00 0.00 0.00; O -0.99 -1.04 -0.14; Ga 1.15 -1.12 0.18; O -0.43 1.17 1.83; In 0.76 1.75 -1.74; Ga -1.25 -1.10 -1.98; Ga -1.78 1.79 0.68; O -0.04 0.11 -2.71; O 0.63 -2.01 1.75; O -1.34 2.23 -1.07; In 1.66 2.04 1.68; O 1.80 -2.38 -0.93; O 1.27 2.91 -0.10; In 0.06 -0.46 3.17; In -1.72 -2.55 1.45", "imaginary_wavenumber_cm⁻¹": 1406}, "end": {"hydrogen_is": "a hydroxyl", "hydrogen": [{"nearest_O_Å": 0.982, "next_O_Å": 1.82, "between_those_O_Å": 2.74, "nearest_O's_metals": "Ga at 1.90 Å (4 O), Ga at 2.06 Å (3 O), In at 2.61 Å (6 O)", "Bader_charge_e": 0.6}], "trapped_electrons": {"of_the_highest_filled_level": "Ga with 3 O has 29% (and gains 0.83 e), In with 5 O has 7% (and gains 0.23 e)", "closest_of_those_metals": "Ga–In at 3.10 Å, against 3.59 in the perfect film"}}, "end_over_the_start_eV": {"r²SCAN": 0.66, "HSE06": 0.66, "DD-PBE0": 0.69, "HISS": 1.0}, "barrier_eV": {"r²SCAN": 2.12, "HSE06": 2.23, "DD-PBE0": 2.25, "HISS": 2.57}, "barrier's_range_across_methods": {"eV": 0.45, "percent_of_their_mean": 20}, "zero-point_change_eV": -0.09, "rates": {"100 °C": {"prefactor_THz": 5300.0, "log10_of_the_rate_per_second": {"r²SCAN": -12.9, "HSE06": -14.4, "DD-PBE0": -14.7, "HISS": -19.0}, "range_in_decades": 6.0, "H's_rate_over_D's": 5.2}, "250 °C": {"prefactor_THz": 1200.0, "log10_of_the_rate_per_second": {"r²SCAN": -5.4, "HSE06": -6.4, "DD-PBE0": -6.6, "HISS": -9.7}, "range_in_decades": 4.3, "H's_rate_over_D's": 2.3}, "400 °C": {"prefactor_THz": 720.0, "log10_of_the_rate_per_second": {"r²SCAN": -1.0, "HSE06": -1.9, "DD-PBE0": -2.0, "HISS": -4.4}, "range_in_decades": 3.4, "H's_rate_over_D's": 1.8}}}, {"hop": "from H on metal to a hydroxyl", "saddles_on_the_way": 2, "H_moves_Å": [2.81], "film's_change": {"furthest_move": "Ga by 1.00 Å", "move_over_0.5_Å": "1 Ga and 1 In", "bonds_broken": "1 In–O and 1 Ga–O", "bonds_made": "1 Ga–O"}, "saddle": {"its_unstable_mode_moves_most": "H", "hydrogen": [{"nearest_O_Å": 1.496, "its_metals": "Ga at 1.60 Å (3 O)", "Bader_charge_e": 0.0}], "atoms_within_3.5_Å_of_the_moving_H_xyz": "H 0.00 0.00 0.00; O 0.13 -1.46 -0.32; Ga -1.15 0.18 1.10; O 1.19 1.85 -1.23; Ga 2.46 1.32 -0.03; O -1.83 0.99 -1.98; In -0.89 2.58 -1.06; O -2.87 -0.28 0.57; In 1.89 -2.25 0.41; O -1.19 -1.09 2.51; O 2.85 -0.45 -0.74; O 2.59 0.52 1.70; Ga -3.00 -0.26 -1.26; O -1.85 1.71 2.17; In -0.95 -3.08 -1.01", "imaginary_wavenumber_cm⁻¹": 1201}, "end": {"hydrogen_is": "a hydroxyl", "hydrogen": [{"nearest_O_Å": 0.976, "next_O_Å": 2.46, "between_those_O_Å": 3.38, "nearest_O's_metals": "Ga at 2.09 Å (3 O), In at 2.24 Å (6 O), In at 2.28 Å (6 O)", "Bader_charge_e": 0.6}], "trapped_electrons": {"of_the_highest_filled_level": "Ga with 3 O has 32% (and gains 0.89 e)"}}, "end_over_the_start_eV": {"r²SCAN": 0.67, "HSE06": 0.63, "DD-PBE0": 0.65, "HISS": 0.88}, "barrier_eV": {"r²SCAN": 2.17, "HSE06": 2.16, "DD-PBE0": 2.18, "HISS": 2.36}, "barrier's_range_across_methods": {"eV": 0.21, "percent_of_their_mean": 9}, "zero-point_change_eV": -0.07, "rates": {"100 °C": {"prefactor_THz": 1900.0, "log10_of_the_rate_per_second": {"r²SCAN": -14.0, "HSE06": -13.9, "DD-PBE0": -14.1, "HISS": -16.6}, "range_in_decades": 2.8, "H's_rate_over_D's": 3.3}, "250 °C": {"prefactor_THz": 790.0, "log10_of_the_rate_per_second": {"r²SCAN": -6.0, "HSE06": -5.9, "DD-PBE0": -6.1, "HISS": -7.9}, "range_in_decades": 2.0, "H's_rate_over_D's": 2.1}, "400 °C": {"prefactor_THz": 560.0, "log10_of_the_rate_per_second": {"r²SCAN": -1.5, "HSE06": -1.4, "DD-PBE0": -1.6, "HISS": -2.9}, "range_in_decades": 1.5, "H's_rate_over_D's": 1.8}}}, {"hop": "from H on metal to a hydroxyl", "saddles_on_the_way": 2, "H_moves_Å": [3.02], "film's_change": {"furthest_move": "Ga by 1.03 Å", "move_over_0.5_Å": "1 Ga and 1 In", "bonds_broken": "2 In–O and 1 Ga–O", "bonds_made": "1 Ga–O"}, "saddle": {"its_unstable_mode_moves_most": "H", "hydrogen": [{"nearest_O_Å": 1.381, "next_O_Å": 2.46, "between_those_O_Å": 3.06, "nearest_O's_metals": "Ga at 1.94 Å (4 O), In at 2.16 Å (5 O), In at 2.23 Å (5 O)", "its_metals": "Ga at 1.76 Å (3 O), In at 2.13 Å (5 O)", "Bader_charge_e": 0.06}], "atoms_within_3.5_Å_of_the_moving_H_xyz": "H 0.00 0.00 0.00; O -0.80 0.24 -1.10; Ga 0.08 -0.88 1.52; In -0.04 2.10 -0.33; Ga -2.14 -1.01 -0.47; O 2.04 1.25 -0.55; O 0.95 -2.21 0.53; O -1.80 -1.12 1.32; O -1.51 -2.52 -1.31; O 1.28 -0.79 -2.89; O -2.10 2.52 0.34; In -0.61 -0.05 -3.31; Ga 3.27 0.66 0.65; O 0.57 3.16 1.33", "imaginary_wavenumber_cm⁻¹": 1391}, "end": {"hydrogen_is": "a hydroxyl", "hydrogen": [{"nearest_O_Å": 0.981, "next_O_Å": 2.12, "between_those_O_Å": 2.72, "nearest_O's_metals": "Ga at 1.99 Å (4 O), In at 2.23 Å (5 O), In at 2.36 Å (5 O)", "Bader_charge_e": 0.61}], "trapped_electrons": {"of_the_highest_filled_level": "Ga with 3 O has 26% (and gains 0.74 e)"}}, "end_over_the_start_eV": {"r²SCAN": 0.8, "HSE06": 0.83, "DD-PBE0": 0.87, "HISS": 1.21}, "barrier_eV": {"r²SCAN": 2.22, "HSE06": 2.25, "DD-PBE0": 2.27, "HISS": 2.49}, "barrier's_range_across_methods": {"eV": 0.27, "percent_of_their_mean": 12}, "zero-point_change_eV": -0.07, "rates": {"100 °C": {"prefactor_THz": 1600.0, "log10_of_the_rate_per_second": {"r²SCAN": -14.8, "HSE06": -15.1, "DD-PBE0": -15.5, "HISS": -18.4}, "range_in_decades": 3.6, "H's_rate_over_D's": 5.4}, "250 °C": {"prefactor_THz": 400.0, "log10_of_the_rate_per_second": {"r²SCAN": -6.8, "HSE06": -7.0, "DD-PBE0": -7.3, "HISS": -9.4}, "range_in_decades": 2.6, "H's_rate_over_D's": 2.4}, "400 °C": {"prefactor_THz": 250.0, "log10_of_the_rate_per_second": {"r²SCAN": -2.2, "HSE06": -2.4, "DD-PBE0": -2.6, "HISS": -4.2}, "range_in_decades": 2.0, "H's_rate_over_D's": 1.9}}, "notes": ["At the end, in r²SCAN, the highest filled level lies over the conduction edge or within 0.3 eV of it, so in a larger cell the band may take its electrons."]}], "notes": ["At the start, relaxing in HSE06 led to another structure, with a move of 0.6 Å, so that has no value."]}], "note_on_the_runs": "A run of rough relaxations has up to four, with the time of all and the steps of the longest.", "run_times": ["rough r²SCAN relaxations of a search, in our DFT code, 9 runs (180 atoms): 255 to 491 s each on 8 vCPUs (AMD EPYC, Intel Xeon).", "rough r²SCAN bands, with their saddles and descents, in our DFT code, 21 runs (180 atoms): 303 to 2,275 s each on 8 vCPUs (AMD EPYC, Intel Xeon).", "rough r²SCAN relaxations of a search, in our DFT code, 9 runs (180 atoms): 497 to 4,068 s each on 4 vCPUs (AMD EPYC, Intel Xeon).", "r²SCAN saddle search and single point, in our DFT code, 5 runs (180 atoms): 213 to 791 s each on 8 vCPUs (AMD EPYC, Intel Xeon).", "single points in HSE06, DD-PBE0, HISS, with the search for lower states, in our DFT code, 2 runs (180 atoms): 54 to 110 s each on one H100.", "HSE06 saddle search and single point, in our DFT code (180 atoms): 39 s on one H100.", "r²SCAN relaxation and single point, in our DFT code, 4 runs (180 atoms): 201 to 947 s each on 8 vCPUs (AMD EPYC, Intel Xeon).", "HSE06 relaxation and single point, in our DFT code (180 atoms): 25 s on one H100.", "the whole cell's rough r²SCAN force constants, by finite differences, in our DFT code, 4 runs (180 atoms): 228 to 260 s each on one H100.", "single points in HSE06, DD-PBE0, HISS, with the search for lower states, in our DFT code, 6 runs (180 atoms): 2,115 to 9,766 s each on 16 vCPUs (AMD EPYC, Intel Xeon).", "HSE06 saddle search and single point, in our DFT code, 3 runs (180 atoms): 1,110 to 1,333 s each on 16 vCPUs (AMD EPYC, Intel Xeon).", "HSE06 relaxation and single point, in our DFT code, 3 runs (180 atoms): 469 to 660 s each on 16 vCPUs (AMD EPYC).", "the whole cell's rough r²SCAN force constants, by finite differences, in our DFT code (180 atoms): 15,437 s on 4 vCPUs (AMD EPYC)."]}